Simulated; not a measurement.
{"formula": "Ra3CeInS6", "space_group": "R-3c", "property": "altermagnetism and spin splitting", "method": {"name": "r²SCAN+rVV10", "program": "dft", "known_error": "Its classing of a given order agreed with a second analysis for all 137 antiferromagnets in our tests, so it is as sure as the calculated order and structure."}, "notes": ["These values belong to the calculated collinear order, which may well not be the real one, and another order would have others.", "In the calculated order, spins are opposed in half of the Ce–Ce pairs at 7.08 Å and in half at 7.55 Å. The real crystal's pattern can be another.", "The values leave out spin–orbit coupling.", "The remaining notes are on the crystal's structure and ground state.", "Nearly all the compounds of Ra from which the hull is built are copies of like elements' compounds, so a missing competing phase is likelier than usual.", "r²SCAN leaves the 4f electron of trivalent Ce at the Fermi level, which can make an insulator a metal. A partly filled 4f shell has several states in r²SCAN, and a calculation can end in one that is up to 0.1 eV per atom above the lowest.", "r²SCAN+rVV10 can choose the wrong magnetic order, or give one to a crystal that really has none."], "caution": "The crystal's structure or ground state is in some doubt; see the notes after the results.", "values": {"is_altermagnet": false, "largest_spin_moment_within_a_sphere_μB": 0.99}, "structure": {"cell": {"a": 12.414, "c": 14.164}, "sites": [["Ra", "18e", 0.3786, 0, 0.25], ["Ce", "6a", 0, 0, 0.25], ["In", "6b", 0, 0, 0], ["S", "36f", 0.0267, 0.1821, 0.3863]], "relaxed_in": "r²SCAN+rVV10", "starting_structure": "a guess, made by putting other elements into another crystal's structure, with its cell estimated from like compounds, by learned potentials and a fit to DFT's volumes"}, "ground_state": {"method": "r²SCAN+rVV10", "program": "dft", "energy_above_hull_meV_per_atom": 0, "magnetic_order": "antiferromagnetic", "kind_of_order_is_decided_in_this_method": false}, "notes_on_the_results": {"notes": ["It isn't an altermagnet, since a translation takes one spin's atoms to the other's, which makes the two spins' bands the same at every k-point. None of the orders that were searched is one.", "The remaining notes are on the crystal's structure and ground state.", "The magnetic order is undecided, since the states that were compared may fill their orbitals differently.", "Beside the open 4f shell of trivalent Ce, the gap in r²SCAN+rVV10 usually opens at the 4f levels, and one of this size was typically a third of HSE06's in our tests."]}}